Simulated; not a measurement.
{"material": "P6₃/mmc Zr₃Al₃C₅(0001) on R-3m Bi₂Te₂Se(0001)", "family": "metals on semiconductors and insulators", "design": {"substrate": "Bi2Te2Se", "film": "Zr3Al3C5", "fit": 1}, "method": "One abrupt interface between two stoichiometric slabs in vacuum, at 0 K, with the film strained to the substrate. Indices are on the axes of each space group's standard setting. Each crystal was relaxed beforehand in r²SCAN+rVV10 in VASP. The learned potential PET-MAD ranked its faces and endings, and with D3 chose the arrangement, and but for magnetic metals and some other magnets set the film's thinning and inner displacements and each slab's far face, which DFT holds as they are. r²SCAN+rVV10 in our DFT code (PAW, 480 eV, dipole correction) relaxed up to 6 Å on each side of the interface, and the same atoms of each slab alone, for up to three pairs of endings. The values are those of the pair with the highest work of separation less the cost of its two cuts, which is the potential's less what the bare slabs gain in DFT. Band edges are those of the unstrained bulk crystals in HSE06, plus any spin–orbit shift, lined up by the atoms' potentials in each slab's middle, and followed to the interface along any field there. The spin–orbit shifts of Bi₂Te₂Se are HSE06's own, on that build. They're how far the whole zone's edges move, against the mean potential, when the coupling is turned on.", "check_against_measurements": {"summary": "The barriers were compared with published measurements on 249 pairs, whatever face was measured and with a pair's two barriers related by its measured gap, and were 0.45 eV off for electrons and 0.53 for holes (root mean square), with the largest misses on wide gaps. Their differences between two substrates under one metal beat predicting none, though for electrons only narrowly without the gaps of over 5 eV, but those between two metals on one substrate didn't: they were 0.44 eV off against 0.38, though 70% of those measured at 0.2 eV or more had the right sign. The works were compared with those of 62 pairs, mostly from liquid drops on ceramics or glass and then raised by 28% (the median by which the solid metals' calculated surface energies exceed their liquids' measured surface tensions), and were 0.76 J/m² too high on average, most of all on nitrides, SiC and diamond, and their differences were worse than predicting none (1.04 against 0.54 J/m²). The dipole is unchecked. Where two metals' barriers were calculated to differ by 0.65 eV or more, the measured difference was typically a third of that, so a ranking of metals is the calculation's, and may not hold in real contacts. The 25 electron barriers that were calculated at 0.6 eV or less, with 1.5 eV or more for holes, were 0.5 eV too low on average. About a fifth of the library was added after this comparison: most of its magnets, ordered alloys and semimetals, every crystal of over 24 atoms, and those with Pr, Nd or a noble gas. Eleven electron barriers with those metals, seven of them Cr's, were then 0.77 eV off, or 0.43 without Cr on BN, which was 2.2 eV too low. Three more were stopped unfinished.", "properties": {"electron barrier": {"bar": "missed, with an error in a change of substrate of 0.63 eV, against a bar of 0.40 and 1.31 for predicting no change", "least_change_taken_as_resolved": "0.65 eV"}, "hole barrier": {"bar": "missed, with an error in a change of substrate of 0.80 eV, against a bar of 0.40 and 1.71 for predicting no change", "least_change_taken_as_resolved": "0.8 eV"}}, "failed": {"a barrier's change between two metals on one substrate": "an error of 0.44 eV, against a bar of 0.40 and 0.38 for predicting no change", "work of separation": "an error in a change of 1.04 J/m², against a bar of 0.45 and 0.54 for predicting no change"}}, "known_limit": "Against measurements of liquid metals on crystals with a gap, this method's works of separation did worse than predicting no change. They are those of ideal, clean faces, and can be many times the measured ones, above all on diamond, SiC and nitrides. Our DFT code often warns that a k-mesh, which is shifted off Γ, lacks the crystal's symmetry. For 107 bulk crystals with that warning, the HSE06 gaps were within 0.1 eV of VASP's. Its effect on the slabs is untested.", "warnings": ["Nothing tests how far the two crystals would react in time, or whether this interface could be grown. Other faces, endings or oxygen contents can give very different values."], "caution": "Some of these results are doubtful; see the notes after them.", "substrate": {"formula": "Bi2Te2Se", "space_group": "R-3m", "lattice_lengths_A": [4.306, 4.306, 30.945], "face": "(0001)", "cells_in_the_ending": 1, "outer_planes_before_relaxing": "Te, Bi at 1.8 Å", "on_the_relaxed_bare_face": "each element's outermost atom lies at a depth of 0.0 Å for Te, 1.8 Å for Bi and 3.6 Å for Se", "hse06_gap_eV": 0.24, "r2scan_rvv10_gap_without_spin_orbit_coupling_eV": 0.54, "spin_orbit_coupling_included": true, "bare_ionisation_energy_eV": 5.41, "bare_electron_affinity_eV": 5.17}, "film": {"formula": "Zr3Al3C5", "space_group": "P6_3/mmc", "lattice_lengths_A": [3.344, 3.344, 27.586], "face": "(0001)", "cells_in_the_ending": 1, "outer_planes_before_relaxing": "Al, C at 0.7 Å, Zr at 2.3 Å", "on_the_relaxed_bare_face": "each element's outermost atom lies at a depth of 0.0 Å for Al, 0.6 Å for C and 2.3 Å for Zr", "note": "The lattice lengths are the unstrained crystal's, and the bare levels the strained film's.", "bare_work_function_eV": 3.31}, "fit": "7 cells of Zr₃Al₃C₅(0001) on 4 of Bi₂Te₂Se(0001), with [1-540] along [1-210], in 64.2 Å² and 137 atoms; the film is strained by −2.7% and −2.7% in the plane and +1.6% along its normal", "values": {"electron_barrier_eV": null, "hole_barrier_eV": null, "work_of_separation_J_per_m2": 1.21, "shortest_distance_across_A": 2.7, "interface_dipole_eV": null}, "standard_errors": {"electron_barrier_eV": null, "hole_barrier_eV": null, "interface_dipole_eV": null}, "definitions": {"electron_barrier_eV": "The substrate's conduction edge less the Fermi level.", "hole_barrier_eV": "The Fermi level less the substrate's valence edge.", "work_of_separation_J_per_m2": "The energy to part the interface into two relaxed slabs, with the film still strained.", "shortest_distance_across_A": "The shortest distance between an atom of the substrate and one of the film.", "interface_dipole_eV": "How far joining raises the film's levels against the substrate's, from where a common vacuum level puts them.", "standard_errors": "Rough allowances for tied endings, a field in a slab, charge in r²SCAN's bands or a semimetal's gap on the k-mesh. They aren't statistical, and leave out the method's own error."}, "search": ["the learned potential PET-MAD, with D3's dispersion, relaxed 32 placings of 2 pairs of endings, and has a work of separation of 1.27 J/m² for this one", "Bi₂Te₂Se ends, before relaxing and in one cell of its face, in Te, Bi at 1.8 Å", "Zr₃Al₃C₅ ends, before relaxing and in one cell of its face, in Al, C at 0.7 Å, Zr at 2.3 Å"], "other_endings": null, "bonding": "shortest distance across 2.70 Å (Al–Te, the film's atom first); contacts within 1.17 times their covalent radii and 0.7 Å of both atoms' shortest: Al–Te 9.3 per nm² at 2.70–2.85 Å", "structure": {"cell_A": [[8.613, 0.0, 0.0], [-4.306, 7.459, 0.0], [0.0, 0.0, 56.0]], "symbols": "Te Bi Se Bi Te Te Bi Se Bi Te Te Bi Se Bi Te Te Bi Se Bi Te Te Bi Se Bi Te Te Bi Se Bi Te Te Bi Se Bi Te Te Bi Se Bi Te Te Bi Se Bi Te Te Bi Se Bi Te Te Bi Se Bi Te Te Bi Se Bi Te Al C Al C Zr C Zr C Zr C Al Al C Al C Zr C Zr C Zr C Al Al C Al C Zr C Zr C Zr C Al Al C Al C Zr C Zr C Zr C Al Al C Al C Zr C Zr C Zr C Al Al C Al C Zr C Zr C Zr C Al Al C Al C Zr C Zr C Zr C Al", "substrate_atoms": 60, "positions_from_the_learned_potential_A": [[0.01, 0.0, 6.54], [2.16, 1.25, 8.3], [0.0, 2.49, 10.15], [4.31, 0.0, 11.98], [2.15, 1.24, 13.74], [0.0, 2.49, 16.85], [4.31, 0.0, 18.6], [2.15, 1.24, 20.45], [-0.0, 2.49, 22.3], [2.15, 3.73, 24.06], [2.15, 1.24, 27.16], [-0.0, 2.49, 28.92], [-0.0, 0.08, 30.81], [2.76, 1.73, 32.73], [0.37, 2.42, 34.46], [-2.14, 3.73, 6.54], [0.01, 4.98, 8.3], [-2.15, 6.22, 10.15], [2.15, 3.73, 11.98], [-0.0, 4.97, 13.74], [-2.15, 6.22, 16.85], [2.15, 3.73, 18.6], [-0.0, 4.97, 20.45], [-2.15, 6.22, 22.3], [-0.0, 7.46, 24.06], [0.0, 4.97, 27.16], [-2.15, 6.22, 28.92], [6.48, 3.62, 30.85], [-0.11, 4.99, 32.75], [-2.32, 5.74, 34.79], [4.31, 0.0, 6.54], [6.47, 1.25, 8.3], [4.31, 2.49, 10.15], [8.61, 0.0, 11.98], [6.46, 1.24, 13.74], [4.31, 2.49, 16.85], [8.61, 0.0, 18.6], [6.46, 1.24, 20.45], [4.31, 2.49, 22.3], [6.46, 3.73, 24.06], [6.46, 1.24, 27.16], [4.31, 2.49, 28.92], [0.19, 7.44, 30.9], [6.69, 1.09, 32.48], [4.61, 1.78, 35.2], [2.16, 3.73, 6.54], [4.31, 4.98, 8.3], [2.16, 6.22, 10.15], [6.46, 3.73, 11.98], [4.31, 4.97, 13.74], [2.15, 6.22, 16.85], [6.46, 3.73, 18.6], [4.31, 4.97, 20.45], [2.15, 6.22, 22.3], [4.31, 7.46, 24.06], [4.31, 4.97, 27.16], [2.15, 6.22, 28.92], [1.99, 3.83, 30.75], [4.17, 4.5, 32.59], [2.18, 6.01, 34.42], [4.7, 1.84, 49.46], [2.86, 2.19, 49.21], [2.86, 2.2, 47.25], [4.71, 1.84, 46.35], [3.48, 0.42, 44.91], [2.86, 2.19, 43.63], [4.71, 1.84, 42.22], [3.47, 0.41, 40.82], [2.87, 2.19, 39.53], [4.71, 1.83, 38.19], [3.5, 0.43, 37.25], [2.24, 3.97, 49.46], [0.4, 4.32, 49.21], [0.4, 4.33, 47.25], [2.25, 3.97, 46.35], [1.02, 2.55, 44.91], [0.4, 4.32, 43.63], [2.24, 3.97, 42.21], [1.0, 2.55, 40.8], [0.4, 4.33, 39.5], [2.24, 3.96, 37.85], [0.98, 2.55, 37.17], [1.63, 0.77, 49.46], [-0.22, 1.13, 49.21], [-0.21, 1.13, 47.25], [1.63, 0.77, 46.35], [-3.91, 6.81, 44.91], [-0.22, 1.13, 43.63], [1.63, 0.77, 42.21], [-3.91, 6.81, 40.8], [-0.21, 1.13, 39.51], [1.64, 0.78, 37.88], [-3.86, 6.79, 37.21], [-0.22, 6.1, 49.46], [-2.06, 6.45, 49.21], [-2.06, 6.46, 47.25], [-0.22, 6.1, 46.35], [-1.45, 4.68, 44.91], [-2.06, 6.46, 43.63], [-0.21, 6.1, 42.22], [-1.43, 4.69, 40.81], [-2.07, 6.45, 39.52], [-0.19, 6.1, 37.89], [-1.48, 4.71, 37.18], [-0.83, 2.9, 49.46], [5.93, 3.26, 49.21], [5.94, 3.26, 47.25], [-0.83, 2.91, 46.35], [6.55, 1.48, 44.91], [5.94, 3.26, 43.63], [-0.83, 2.91, 42.21], [6.57, 1.47, 40.82], [5.93, 3.26, 39.54], [-0.86, 2.92, 37.88], [6.51, 1.49, 37.26], [2.86, 7.17, 49.46], [5.32, 0.06, 49.21], [5.32, 0.07, 47.25], [2.86, 7.17, 46.35], [1.63, 5.75, 44.91], [5.32, 0.06, 43.63], [2.86, 7.17, 42.22], [1.63, 5.73, 40.81], [5.32, 0.07, 39.54], [2.89, 7.18, 37.86], [1.65, 5.75, 37.17], [5.32, 5.03, 49.46], [3.47, 5.39, 49.21], [3.48, 5.39, 47.25], [5.32, 5.04, 46.35], [4.09, 3.61, 44.91], [3.48, 5.39, 43.63], [5.32, 5.04, 42.22], [4.08, 3.62, 40.82], [3.48, 5.39, 39.52], [5.29, 5.01, 37.99], [4.1, 3.56, 37.27]], "relaxed_positions_A": [[0.01, 0.0, 6.54], [2.16, 1.25, 8.3], [0.0, 2.49, 10.15], [4.31, 0.0, 11.98], [2.15, 1.24, 13.74], [0.0, 2.49, 16.85], [4.31, 0.0, 18.6], [2.15, 1.24, 20.45], [0.0, 2.49, 22.3], [2.15, 3.73, 24.06], [2.15, 1.24, 27.16], [0.0, 2.49, 28.92], [-0.0, 0.05, 30.8], [2.76, 1.74, 32.77], [0.33, 2.4, 34.43], [-2.14, 3.73, 6.54], [0.01, 4.98, 8.3], [-2.15, 6.22, 10.15], [2.15, 3.73, 11.98], [0.0, 4.97, 13.74], [-2.15, 6.22, 16.85], [2.15, 3.73, 18.6], [0.0, 4.97, 20.45], [-2.15, 6.22, 22.3], [0.0, 7.46, 24.06], [0.0, 4.97, 27.16], [-2.15, 6.22, 28.92], [6.48, 3.65, 30.84], [-0.12, 4.99, 32.72], [-2.31, 5.76, 34.75], [4.31, 0.0, 6.54], [6.47, 1.25, 8.3], [4.31, 2.49, 10.15], [8.61, 0.0, 11.98], [6.46, 1.24, 13.74], [4.31, 2.49, 16.85], [8.61, 0.0, 18.6], [6.46, 1.24, 20.45], [4.31, 2.49, 22.3], [6.46, 3.73, 24.06], [6.46, 1.24, 27.16], [4.31, 2.49, 28.92], [0.14, 7.4, 30.9], [6.68, 1.08, 32.5], [4.64, 1.77, 35.2], [2.16, 3.73, 6.54], [4.31, 4.98, 8.3], [2.16, 6.22, 10.15], [6.46, 3.73, 11.98], [4.31, 4.97, 13.74], [2.15, 6.22, 16.85], [6.46, 3.73, 18.6], [4.31, 4.97, 20.45], [2.15, 6.22, 22.3], [4.31, 7.46, 24.06], [4.31, 4.97, 27.16], [2.15, 6.22, 28.92], [2.05, 3.83, 30.72], [4.16, 4.52, 32.61], [2.15, 6.02, 34.4], [4.68, 1.85, 49.45], [2.83, 2.2, 49.21], [2.83, 2.21, 47.24], [4.68, 1.85, 46.34], [3.45, 0.43, 44.9], [2.83, 2.21, 43.62], [4.68, 1.85, 42.23], [3.45, 0.42, 40.82], [2.84, 2.2, 39.54], [4.69, 1.84, 38.18], [3.49, 0.44, 37.25], [2.22, 3.98, 49.45], [0.37, 4.34, 49.21], [0.37, 4.34, 47.24], [2.22, 3.98, 46.34], [0.99, 2.56, 44.9], [0.37, 4.34, 43.62], [2.22, 3.98, 42.22], [0.98, 2.56, 40.8], [0.37, 4.34, 39.51], [2.23, 3.96, 37.88], [0.97, 2.55, 37.18], [1.6, 0.78, 49.45], [-0.24, 1.14, 49.21], [-0.24, 1.14, 47.24], [1.6, 0.79, 46.34], [-3.93, 6.82, 44.9], [-0.24, 1.14, 43.62], [1.61, 0.78, 42.21], [-3.93, 6.82, 40.8], [-0.23, 1.14, 39.53], [1.62, 0.78, 37.9], [-3.89, 6.8, 37.22], [-0.24, 6.11, 49.45], [-2.09, 6.47, 49.21], [-2.09, 6.47, 47.24], [-0.24, 6.12, 46.34], [-1.47, 4.69, 44.9], [-2.09, 6.47, 43.62], [-0.23, 6.11, 42.22], [-1.46, 4.7, 40.81], [-2.09, 6.45, 39.53], [-0.22, 6.11, 37.91], [-1.5, 4.72, 37.18], [-0.86, 2.92, 49.45], [5.91, 3.27, 49.21], [5.91, 3.27, 47.24], [-0.86, 2.92, 46.34], [6.53, 1.5, 44.9], [5.91, 3.27, 43.62], [-0.85, 2.91, 42.22], [6.54, 1.49, 40.83], [5.9, 3.27, 39.55], [-0.88, 2.93, 37.9], [6.5, 1.5, 37.28], [2.83, 7.18, 49.45], [5.29, 0.07, 49.21], [5.3, 0.08, 47.24], [2.83, 7.18, 46.34], [1.6, 5.76, 44.9], [5.3, 0.08, 43.62], [2.84, 7.17, 42.22], [1.6, 5.74, 40.81], [5.29, 0.08, 39.54], [2.86, 7.18, 37.88], [1.63, 5.75, 37.19], [5.29, 5.05, 49.45], [3.45, 5.4, 49.21], [3.45, 5.41, 47.24], [5.3, 5.05, 46.34], [4.06, 3.63, 44.9], [3.45, 5.4, 43.62], [5.3, 5.04, 42.22], [4.06, 3.63, 40.83], [3.45, 5.4, 39.53], [5.28, 5.02, 37.98], [4.08, 3.57, 37.27]], "largest_force_eV_per_A": 0.015}, "notes_on_the_results": {"warnings": ["Spin–orbit coupling may close or invert Bi₂Te₂Se's gap, so its edges may be out by a few tenths of an eV.", "The Fermi level has reached r²SCAN's own conduction band, whose carriers hold it back, so the barriers are less sure. The edges are read just behind the relaxed atoms.", "Zr₃Al₃C₅ has few states at its Fermi level, which its faces, strain or doping can therefore move, and it's calculated without spin–orbit coupling.", "The comparison with measurements had no search of the whole zone, and took every spin–orbit shift from r²SCAN, so it doesn't test how the edges of Bi₂Te₂Se are found here."], "why_null": "Values of electron_barrier_eV, hole_barrier_eV, interface_dipole_eV and other_endings that aren't known to be sound are left out."}, "run_times": ["structure search with the learned potential PET-MAD and D3 (137 atoms): 244 s on 16 vCPUs (AMD EPYC).", "r²SCAN+rVV10 potentials and edges of a bulk crystal in our DFT code (5 atoms): 8 s on 16 vCPUs (AMD EPYC).", "HSE06 band edges of a bulk crystal in our DFT code (5 atoms): 10 s on 16 vCPUs (AMD EPYC).", "r²SCAN+rVV10 relaxation of a slab in our DFT code, 5 runs (60 to 137 atoms): 47 to 343 s each on 16 vCPUs (Intel Xeon).", "r²SCAN+rVV10 single point of a slab in our DFT code, 2 runs (137 atoms): 319 to 487 s each on 60 vCPUs (Intel Xeon).", "r²SCAN+rVV10 single point of a slab in our DFT code, 3 runs (60 to 77 atoms): 100 to 261 s each on 16 vCPUs (Intel Xeon).", "HSE06 band edges of Bi₂Te₂Se, at listed points and over the zone, in our DFT code (5 atoms): 17 s on 16 vCPUs (Intel Xeon).", "HSE06 band edges of Bi₂Te₂Se over the zone, without and with spin–orbit coupling, each started from r²SCAN, in our DFT code (5 atoms): 172 s on 16 vCPUs (Intel Xeon)."]}